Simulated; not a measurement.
{"series": "On the (100) face of a rock-salt oxide, AlCl₃ converts the oxide: a metal atom leaves with Cl ligands, and the rest of the reagent stays", "what_changes": "the compound", "about": "These values are gathered from the members' own records, and the series may have further members that aren't given here. A pair of members is compared in the methods that have both. The methods disagree on it if two put it in opposite orders, each by more than any stated margin, and it's otherwise too close to tell if one is within that margin. Signs are counted likewise. A percentage is null where the mean size is within the margin. Agreement between methods doesn't show that they're right.", "quantities": [{"quantity": "the energy of the conversion, in eV", "methods_and_checks": ["A model of a step in thermal atomic layer etching. Materials and reagents are varied systematically, so this pair needn't be a known or workable etch. Each value is the energy of its equation's right side less the left, so a large positive one is a very unfavourable step. What isn't in square brackets is a gas. Each gas is the one written molecule, though some would condense or form dimers, as those of Al and Ga do strongly. A conversion counts from the free reagent and the bare surface, so it includes the binding of all that stays. The merely adsorbed reagent may lie far lower, so a negative value doesn't show that the oxide is etched. Plane-wave PAW DFT, with no zero-point terms. Learned potentials proposed the structures, r²SCAN+rVV10 converged them, and any other method is a single point on those. RPBE has no dispersion term, so can put a state that dispersion binds, as it does a large adsorbed molecule, far too high. This sort of step hasn't been checked against measurements on surfaces. With two or more ligands on the atom, one search alone can miss a far lower form. "], "members": [{"member": "CaO", "note": "[surface] + AlCl₃ → [converted surface, 1 Cl] + CaCl₂.", "r²SCAN+rVV10": -1.05, "HSE06-D3(BJ)": -1.14, "rev-vdW-DF2": -0.85, "RPBE": -1.06, "ωB97M-V": -1.15}, {"member": "CoO", "note": "[surface] + AlCl₃ → [converted surface, 1 Cl] + CoCl₂. HSE06-D3(BJ) and rev-vdW-DF2 are less sure here.", "r²SCAN+rVV10": -1.05, "HSE06-D3(BJ)": -1.23, "rev-vdW-DF2": -1.21, "RPBE": -1.07}, {"member": "MgO", "note": "[surface] + AlCl₃ → [converted surface, 1 Cl] + MgCl₂.", "r²SCAN+rVV10": -0.61, "HSE06-D3(BJ)": -0.68, "rev-vdW-DF2": -0.59, "RPBE": -0.44, "ωB97M-V": -0.74}, {"member": "MnO", "note": "[surface] + AlCl₃ → [converted surface, 1 Cl] + MnCl₂. HSE06-D3(BJ) is less sure here.", "r²SCAN+rVV10": -1.1, "HSE06-D3(BJ)": -1.24, "rev-vdW-DF2": -1.13, "RPBE": -1.09, "ωB97M-V": -1.11}, {"member": "NiO", "note": "[surface] + AlCl₃ → [converted surface, 1 Cl] + NiCl₂. HSE06-D3(BJ) is less sure here.", "r²SCAN+rVV10": -0.94, "HSE06-D3(BJ)": -1.22, "rev-vdW-DF2": -1.19, "RPBE": -1.12, "ωB97M-V": -1.14}], "agreement": {"margin": 0.03, "all methods but RPBE": {"on_each_member's_sign": {"agree": 5, "disagree": 0}, "on_each_pair's_order": {"agree": 4, "disagree": 4, "too_close_to_tell": 2}}, "all methods": {"on_each_member's_sign": {"agree": 5, "disagree": 0}, "on_each_pair's_order": {"agree": 4, "disagree": 5, "too_close_to_tell": 1}}, "HSE06-D3(BJ) against r²SCAN+rVV10": {"on_each_member's_sign": {"agree": 5, "disagree": 0}, "on_each_pair's_order": {"agree": 5, "disagree": 1, "too_close_to_tell": 4}, "mean_difference": -0.152, "mean_absolute_difference_as_percent_of_the_mean_size": 16.0, "mean_absolute_difference_in_changes_between_members_as_percent_of_their_mean_size": 46.8}, "rev-vdW-DF2 against r²SCAN+rVV10": {"on_each_member's_sign": {"agree": 5, "disagree": 0}, "on_each_pair's_order": {"agree": 5, "disagree": 3, "too_close_to_tell": 2}, "mean_difference": -0.044, "mean_absolute_difference_as_percent_of_the_mean_size": 13.9, "mean_absolute_difference_in_changes_between_members_as_percent_of_their_mean_size": 99.1}, "ωB97M-V against r²SCAN+rVV10": {"on_each_member's_sign": {"agree": 4, "disagree": 0}, "on_each_pair's_order": {"agree": 3, "disagree": 1, "too_close_to_tell": 2}, "mean_difference": -0.11, "mean_absolute_difference_as_percent_of_the_mean_size": 11.9, "mean_absolute_difference_in_changes_between_members_as_percent_of_their_mean_size": 38.0}, "RPBE against r²SCAN+rVV10": {"on_each_member's_sign": {"agree": 5, "disagree": 0}, "on_each_pair's_order": {"agree": 4, "disagree": 2, "too_close_to_tell": 4}, "mean_difference": -0.006, "mean_absolute_difference_as_percent_of_the_mean_size": 8.2, "mean_absolute_difference_in_changes_between_members_as_percent_of_their_mean_size": 67.0}}}]}